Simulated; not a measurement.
{"series": "Guests in Pd₂Si, between the sites", "what_changes": "the guest", "about": "These values are gathered from the members' own records, and the series may have further members that aren't given here. A pair of members is compared in the methods that have both. The methods disagree on it if two put it in opposite orders, each by more than any stated margin, and it's otherwise too close to tell if one is within that margin. Signs are counted likewise. A percentage is null where the mean size is within the margin. Agreement between methods doesn't show that they're right.", "quantities": [{"quantity": "the solution energy from the guest's element, in eV", "methods_and_checks": ["Calculated in the DFT code at 0 K, at r²SCAN's structures, which began from a learned potential's search. The other methods are single points. These solution energies haven't been checked against measurements."], "members": [{"member": "Li", "r²SCAN": -0.35, "PBEsol": -0.14, "RPBE": -0.39, "optB86b-vdW": -0.23}, {"member": "Be", "r²SCAN": -0.12, "PBEsol": -0.09, "RPBE": -0.16, "optB86b-vdW": -0.1}, {"member": "Na", "r²SCAN": 1.04, "PBEsol": 1.52, "RPBE": 1.1, "optB86b-vdW": 1.26}, {"member": "Mg", "r²SCAN": -0.26, "PBEsol": -0.04, "RPBE": -0.32, "optB86b-vdW": -0.18}, {"member": "Al", "r²SCAN": -0.71, "PBEsol": -0.59, "RPBE": -0.74, "optB86b-vdW": -0.63}, {"member": "Ti", "r²SCAN": 0.05, "PBEsol": 0.22, "RPBE": 0.05, "optB86b-vdW": 0.11}, {"member": "Cr", "r²SCAN": 1.08, "PBEsol": 1.81, "RPBE": 1.21, "optB86b-vdW": 1.6}, {"member": "Mn", "r²SCAN": 0.19, "PBEsol": 1.08, "RPBE": 0.48, "optB86b-vdW": 0.87}, {"member": "Fe", "r²SCAN": 0.73, "PBEsol": 1.12, "RPBE": 0.78, "optB86b-vdW": 1.01}, {"member": "Co", "r²SCAN": 0.8, "PBEsol": 1.25, "RPBE": 0.98, "optB86b-vdW": 1.16}, {"member": "Ni", "note": "In its lowest form the guest has taken a host atom's site, and pushed that atom out.", "r²SCAN": 0.44, "PBEsol": 0.58, "RPBE": 0.36, "optB86b-vdW": 0.5}, {"member": "Cu", "r²SCAN": 0.3, "PBEsol": 0.45, "RPBE": 0.27, "optB86b-vdW": 0.39}, {"member": "Zn", "r²SCAN": -0.1, "PBEsol": 0.07, "RPBE": -0.09, "optB86b-vdW": 0.02}, {"member": "Ge", "r²SCAN": 0.37, "PBEsol": 0.29, "RPBE": 0.23, "optB86b-vdW": 0.34}, {"member": "Nb", "note": "Its own record lists a doubt.", "r²SCAN": 1.35, "PBEsol": 1.51, "RPBE": 1.25, "optB86b-vdW": 1.39}, {"member": "Mo", "note": "In its lowest form the guest has taken a host atom's site, and pushed that atom out. Its own record lists a doubt.", "r²SCAN": 2.26, "PBEsol": 2.46, "RPBE": 2.04, "optB86b-vdW": 2.27}, {"member": "Ru", "note": "In its lowest form the guest has taken a host atom's site, and pushed that atom out.", "r²SCAN": 0.9, "PBEsol": 1.32, "RPBE": 0.86, "optB86b-vdW": 1.12}, {"member": "Rh", "note": "In its lowest form the guest has taken a host atom's site, and pushed that atom out.", "r²SCAN": 0.03, "PBEsol": 0.41, "RPBE": 0.05, "optB86b-vdW": 0.26}, {"member": "Ag", "r²SCAN": 0.88, "PBEsol": 1.05, "RPBE": 0.84, "optB86b-vdW": 0.98}, {"member": "Cd", "r²SCAN": 0.64, "PBEsol": 0.87, "RPBE": 0.66, "optB86b-vdW": 0.77}, {"member": "In", "r²SCAN": 0.41, "PBEsol": 0.66, "RPBE": 0.49, "optB86b-vdW": 0.61}, {"member": "Sn", "note": "Its own record lists a doubt.", "r²SCAN": 0.58, "PBEsol": 0.74, "RPBE": 0.51, "optB86b-vdW": 0.7}, {"member": "Sb", "note": "Its own record lists a doubt.", "r²SCAN": 1.18, "PBEsol": 1.23, "RPBE": 1.01, "optB86b-vdW": 1.23}, {"member": "Ta", "r²SCAN": 1.41, "PBEsol": 1.52, "RPBE": 1.28, "optB86b-vdW": 1.41}, {"member": "W", "note": "In its lowest form the guest has taken a host atom's site, and pushed that atom out. Its own record lists a doubt.", "r²SCAN": 2.74, "PBEsol": 2.98, "RPBE": 2.54, "optB86b-vdW": 2.79}, {"member": "Re", "note": "In its lowest form the guest has taken a host atom's site, and pushed that atom out.", "r²SCAN": 2.4, "PBEsol": 2.75, "RPBE": 2.26, "optB86b-vdW": 2.51}, {"member": "Os", "note": "In its lowest form the guest has taken a host atom's site, and pushed that atom out.", "r²SCAN": 1.66, "PBEsol": 2.09, "RPBE": 1.6, "optB86b-vdW": 1.85}, {"member": "Ir", "note": "In its lowest form the guest has taken a host atom's site, and pushed that atom out.", "r²SCAN": 0.45, "PBEsol": 0.9, "RPBE": 0.45, "optB86b-vdW": 0.71}, {"member": "Pt", "note": "In its lowest form the guest has taken a host atom's site, and pushed that atom out.", "r²SCAN": 0.1, "PBEsol": 0.46, "RPBE": 0.11, "optB86b-vdW": 0.33}, {"member": "Au", "r²SCAN": 0.68, "PBEsol": 0.88, "RPBE": 0.62, "optB86b-vdW": 0.79}], "agreement": {"margin": 0.05, "all methods": {"on_each_member's_sign": {"agree": 26, "disagree": 1, "too_close_to_tell": 3}, "on_each_pair's_order": {"agree": 389, "disagree": 20, "too_close_to_tell": 26}}, "PBEsol against r²SCAN": {"on_each_member's_sign": {"agree": 26, "disagree": 1, "too_close_to_tell": 3}, "on_each_pair's_order": {"agree": 392, "disagree": 19, "too_close_to_tell": 24}, "mean_difference": 0.274, "mean_absolute_difference_as_percent_of_the_mean_size": 34.7, "mean_absolute_difference_in_changes_between_members_as_percent_of_their_mean_size": 23.6}, "RPBE against r²SCAN": {"on_each_member's_sign": {"agree": 28, "disagree": 0, "too_close_to_tell": 2}, "on_each_pair's_order": {"agree": 409, "disagree": 7, "too_close_to_tell": 19}, "mean_difference": -0.0267, "mean_absolute_difference_as_percent_of_the_mean_size": 10.3, "mean_absolute_difference_in_changes_between_members_as_percent_of_their_mean_size": 13.0}, "optB86b-vdW against r²SCAN": {"on_each_member's_sign": {"agree": 27, "disagree": 0, "too_close_to_tell": 3}, "on_each_pair's_order": {"agree": 404, "disagree": 12, "too_close_to_tell": 19}, "mean_difference": 0.157, "mean_absolute_difference_as_percent_of_the_mean_size": 19.7, "mean_absolute_difference_in_changes_between_members_as_percent_of_their_mean_size": 17.1}}}, {"quantity": "the migration barrier as an interstitial, along the easiest direction, in eV", "methods_and_checks": ["Calculated in the DFT code at 0 K, at r²SCAN's structures, which began from a learned potential's search. The other methods are single points. Interstitials' barriers in compounds haven't been checked against measurements."], "members": [{"member": "Be", "r²SCAN": 1.67, "PBEsol": 1.77, "RPBE": 1.54, "optB86b-vdW": 1.67}, {"member": "Na", "r²SCAN": 2.58, "PBEsol": 2.65, "RPBE": 2.35, "optB86b-vdW": 2.5}, {"member": "Al", "note": "Its own record lists a doubt.", "r²SCAN": 3.35, "PBEsol": 3.48, "RPBE": 3.08, "optB86b-vdW": 3.32}, {"member": "Ti", "r²SCAN": 2.45, "PBEsol": 2.6, "RPBE": 2.19, "optB86b-vdW": 2.45}, {"member": "Mn", "r²SCAN": 2.98, "PBEsol": 3.22, "RPBE": 2.75, "optB86b-vdW": 2.98}, {"member": "Fe", "note": "Its own record lists a doubt.", "r²SCAN": 2.08, "PBEsol": 2.31, "RPBE": 1.85, "optB86b-vdW": 2.1}, {"member": "Co", "note": "Its own record lists a doubt.", "r²SCAN": 1.84, "RPBE": 1.47, "optB86b-vdW": 1.67}, {"member": "Ni", "note": "In its lowest form the guest has taken a host atom's site, and pushed that atom out. Its own record lists a doubt.", "r²SCAN": 1.75, "PBEsol": 1.92, "RPBE": 1.53, "optB86b-vdW": 1.72}, {"member": "Cu", "note": "Its own record lists a doubt.", "PBEsol": 2.08, "RPBE": 1.64, "optB86b-vdW": 1.88}, {"member": "Zn", "note": "Its own record lists a doubt.", "PBEsol": 3.52, "RPBE": 3.2, "optB86b-vdW": 3.32}, {"member": "Ge", "r²SCAN": 3.17, "PBEsol": 3.26, "RPBE": 2.89, "optB86b-vdW": 3.08}, {"member": "Nb", "note": "Its own record lists a doubt.", "r²SCAN": 2.28, "PBEsol": 2.52, "RPBE": 2.03, "optB86b-vdW": 2.33}, {"member": "Mo", "note": "In its lowest form the guest has taken a host atom's site, and pushed that atom out. Its own record lists a doubt.", "r²SCAN": 1.98, "PBEsol": 2.01, "RPBE": 1.83, "optB86b-vdW": 1.93}, {"member": "Rh", "note": "In its lowest form the guest has taken a host atom's site, and pushed that atom out. Its own record lists a doubt.", "r²SCAN": 2.1, "PBEsol": 2.2, "RPBE": 1.86, "optB86b-vdW": 2.03}, {"member": "Ag", "note": "Its own record lists a doubt.", "r²SCAN": 3.32, "PBEsol": 3.57, "RPBE": 3.02, "optB86b-vdW": 3.39}, {"member": "Cd", "note": "Its own record lists a doubt.", "r²SCAN": 3.8, "PBEsol": 4.07, "RPBE": 3.5, "optB86b-vdW": 3.81}, {"member": "In", "r²SCAN": 2.83, "PBEsol": 2.9, "RPBE": 2.57, "optB86b-vdW": 2.74}, {"member": "Sn", "note": "Its own record lists a doubt.", "r²SCAN": 2.85, "PBEsol": 2.93, "RPBE": 2.6, "optB86b-vdW": 2.77}, {"member": "Sb", "note": "Its own record lists a doubt.", "r²SCAN": 3.07, "PBEsol": 3.4, "RPBE": 2.82, "optB86b-vdW": 3.16}, {"member": "Ta", "r²SCAN": 2.38, "PBEsol": 2.59, "RPBE": 2.15, "optB86b-vdW": 2.42}, {"member": "W", "note": "In its lowest form the guest has taken a host atom's site, and pushed that atom out. Its own record lists a doubt.", "r²SCAN": 2.08, "PBEsol": 1.98, "RPBE": 1.86, "optB86b-vdW": 1.91}, {"member": "Re", "note": "In its lowest form the guest has taken a host atom's site, and pushed that atom out. Its own record lists a doubt.", "r²SCAN": 2.76, "PBEsol": 2.81, "RPBE": 2.54, "optB86b-vdW": 2.71}, {"member": "Os", "note": "In its lowest form the guest has taken a host atom's site, and pushed that atom out. Its own record lists a doubt.", "r²SCAN": 2.44, "PBEsol": 2.45, "RPBE": 2.14, "optB86b-vdW": 2.3}, {"member": "Ir", "note": "In its lowest form the guest has taken a host atom's site, and pushed that atom out. Its own record lists a doubt.", "r²SCAN": 2.38, "PBEsol": 2.39, "RPBE": 2.12, "optB86b-vdW": 2.24}, {"member": "Pt", "note": "In its lowest form the guest has taken a host atom's site, and pushed that atom out. Its own record lists a doubt.", "r²SCAN": 1.65, "PBEsol": 1.77, "RPBE": 1.45, "optB86b-vdW": 1.6}, {"member": "Au", "note": "Its own record lists a doubt.", "PBEsol": 3.61, "RPBE": 3.07, "optB86b-vdW": 3.43}]}]}